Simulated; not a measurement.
{"formula": "NaAu2F7", "space_group": "C2/c", "property": "Bader charges", "method": {"name": "r²SCAN, with Bader's analysis of the density", "program": "our DFT code", "known_error": "In our tests on over 100 crystals, our DFT code's and VASP's mean charges of an element differed by 0.01 e in the median, and by about 0.3 e at most, in perchlorates, where our DFT code's match a calculation with all the electrons."}, "notes": ["Sites are numbered by element in the order of the structure's list, and are given only where an element's atoms differ by 0.05 e or more.", "A Bader charge is not an oxidation state: in a salt it's usually smaller, and in an alloy it also counts how the atoms share the space.", "Our own script averages the atoms' charges, and gives any maximum of the density on a bond between two like atoms of a non-metal or metalloid to those atoms.", "The values leave out spin–orbit coupling.", "The remaining notes are on the crystal's structure and ground state.", "In our tests on compounds of Rh, Ir, Pd, Pt or Au with oxygen or a halogen, the gap in r²SCAN was typically 30 to 50% narrower than HSE06's, which may itself be too wide.", "With spin–orbit coupling a gap in r²SCAN is usually too narrow, so it needn't be nearer the real one than the gap without."], "caution": "The crystal's structure or ground state is in some doubt; see the notes after the results.", "values": {"mean_charges_e": {"Na": 0.92, "Au": 1.55, "F": -0.58}, "charges_of_unlike_sites_e": {"F1": -0.53, "F2": -0.56, "F3": -0.59, "F4": -0.6}, "mean_basin_volumes_Å3": {"Na": 8.5, "Au": 17.8, "F": 15.2}}, "structure": {"cell": {"a": 9.884, "b": 8.882, "c": 7.543, "beta": 111.41}, "sites": [["Na", "4e", 0, 0.1905, 0.25], ["Au", "8f", 0.1865, 0.4389, 0.8799], ["F", "4e", 0, 0.6715, 0.25], ["F", "8f", 0.1329, -0.0356, -0.0095], ["F", "8f", 0.0848, 0.3973, 0.4424], ["F", "8f", 0.2074, 0.2255, 0.1761]], "relaxed_in": "r²SCAN", "starting_structure": "a guess, made by putting other elements into another crystal's structure, and relaxing or resizing it with learned potentials"}, "ground_state": {"method": "r²SCAN", "program": "our DFT code", "energy_above_hull_meV_per_atom": 20, "magnetic_order": "none"}, "notes_on_the_results": {"notes": ["The basins leave out 2% of the cell, where the density is under 0.001 electrons per bohr³.", "The remaining notes are on the crystal's structure and ground state.", "The crystal's relaxation moved far from the starting structure."]}, "run_times": {"this_property": ["Our DFT code, r²SCAN single point with Bader charges (20 atoms, 147 k-points): 17 s on 16 vCPUs (Intel Xeon)."]}}